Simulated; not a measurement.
{"material": "Fm-3m PbS(100) on Cmcm InI(010)", "family": "junctions of semiconductors and insulators", "design": {"substrate": "InI", "film": "PbS", "fit": 1}, "method": "One abrupt interface between two stoichiometric slabs in vacuum, at 0 K, with the film strained to the substrate. Indices are on the axes of each space group's standard setting. Each crystal was relaxed beforehand in r²SCAN+rVV10 in VASP. The learned potential PET-MAD ranked its faces and endings, and with D3 chose the arrangement, and but for magnetic metals and some other magnets set the film's thinning and inner displacements and each slab's far face, which DFT holds as they are. r²SCAN+rVV10 in our DFT code (PAW, 480 eV, dipole correction) relaxed up to 6 Å on each side of the interface, and the same atoms of each slab alone, for up to three pairs of endings. The values are those of the pair with the highest work of separation less the cost of its two cuts, which is the potential's less what the bare slabs gain in DFT. Band edges are those of the unstrained bulk crystals in HSE06, plus any spin–orbit shift, lined up by the atoms' potentials in each slab's middle, and followed to the interface along any field there. The spin–orbit shifts of PbS are HSE06's own, on that build. They're how far the whole zone's edges move, against the mean potential, when the coupling is turned on. The spin–orbit shifts of InI are from r²SCAN in VASP.", "check_against_measurements": {"summary": "The valence offsets were compared with published measurements on 103 pairs, whatever face was measured, and the conduction offsets on 40, many of them derived from measured gaps. They were 0.91 and 0.93 eV off (root mean square). Half of the valence offsets were within 0.38 eV, but 19 missed by over 1 eV, and the worst by 3.9 eV. Sorted afterwards, those with a face that is said to be made neutral by a partly filled plane, or with a warning of a field, did no better than predicting no change, and those with a gap of over 6 eV were about 1.2 eV off. The work and the dipole are unchecked. About a fifth of the library was added after this comparison: most of its magnets, ordered alloys and semimetals, every crystal of over 24 atoms, and those with Pr, Nd or a noble gas.", "properties": {"valence offset": {"bar": "missed, with a mean error in a change of 0.92 eV, against a bar of 0.35 and 1.76 for predicting no change", "least_change_taken_as_resolved": "0.95 eV"}, "conduction offset": {"bar": "missed, with a mean error in a change of 0.70 eV, against a bar of 0.35 and 1.42 for predicting no change", "least_change_taken_as_resolved": "0.95 eV"}}}, "known_limit": "Our DFT code often warns that a k-mesh, which is shifted off Γ, lacks the crystal's symmetry. For 107 bulk crystals with that warning, the HSE06 gaps were within 0.1 eV of VASP's. Its effect on the slabs is untested.", "warnings": ["Nothing tests how far the two crystals would react in time, or whether this interface could be grown. Other faces, endings or oxygen contents can give very different values."], "caution": "Some of these results are doubtful; see the notes after them.", "substrate": {"formula": "InI", "space_group": "Cmcm", "lattice_lengths_A": [4.852, 12.628, 4.711], "face": "(010)", "cells_in_the_ending": 1, "outer_planes_before_relaxing": "In, I at 0.6 Å", "on_the_relaxed_bare_face": "each element's outermost atom lies at a depth of 0.0 Å for In and 0.6 Å for I", "hse06_gap_eV": 1.36, "r2scan_rvv10_gap_without_spin_orbit_coupling_eV": 1.26, "spin_orbit_coupling_included": true, "bare_ionisation_energy_eV": 4.67, "bare_electron_affinity_eV": 3.31}, "film": {"formula": "PbS", "space_group": "Fm-3m", "lattice_lengths_A": [5.944, 5.944, 5.944], "face": "(100)", "cells_in_the_ending": 1, "outer_planes_before_relaxing": "PbS, PbS at 3.0 Å", "on_the_relaxed_bare_face": "each element's outermost atom lies at a depth of 0.0 Å for Pb and 0.0 Å for S", "note": "The lattice lengths are the unstrained crystal's, and the bare levels the strained film's.", "hse06_gap_eV": 0.3, "r2scan_rvv10_gap_without_spin_orbit_coupling_eV": 0.59, "spin_orbit_coupling_included": true, "bare_ionisation_energy_eV": 4.49, "bare_electron_affinity_eV": 4.18}, "fit": "5 cells of PbS(100) on 4 of InI(010), with [031] along [001], in 91.4 Å² and 144 atoms; the film is strained by +3.2% and +0.2% in the plane and −0.3% along its normal", "values": {"valence_offset_eV": 0.09, "conduction_offset_eV": -0.97, "work_of_separation_J_per_m2": 0.38, "shortest_distance_across_A": 3.29, "interface_dipole_eV": -0.09, "alignment": "between types I and II, as the two valence edges are nearly level"}, "standard_errors": {}, "definitions": {"valence_offset_eV": "The film's valence edge less the substrate's.", "conduction_offset_eV": "The film's conduction edge less the substrate's.", "work_of_separation_J_per_m2": "The energy to part the interface into two relaxed slabs, with the film still strained.", "shortest_distance_across_A": "The shortest distance between an atom of the substrate and one of the film.", "interface_dipole_eV": "How far joining raises the film's levels against the substrate's, from where a common vacuum level puts them."}, "search": ["the learned potential PET-MAD, with D3's dispersion, relaxed 32 placings, and has a work of separation of 0.35 J/m² for this one", "InI ends, before relaxing and in one cell of its face, in In, I at 0.6 Å", "PbS ends, before relaxing and in one cell of its face, in PbS, PbS at 3.0 Å"], "other_endings": [], "bonding": "shortest distance across 3.29 Å (S–In, the film's atom first); contacts within 1.17 times their covalent radii and 0.7 Å of both atoms' shortest: none", "structure": {"cell_A": [[9.422, 0.0, 0.0], [0.0, 9.704, 0.0], [0.0, 0.0, 60.48]], "symbols": "In I I In In I I In In I I In In I I In In I I In In I I In In I I In In I I In In I I In In I I In In I I In In I I In In I I In In I I In In I I In In I I In Pb S Pb S Pb S Pb S Pb S Pb S Pb S Pb S Pb S Pb S Pb S Pb S Pb S Pb S Pb S Pb S Pb S Pb S Pb S Pb S Pb S Pb S Pb S Pb S Pb S Pb S Pb S Pb S Pb S Pb S Pb S Pb S Pb S Pb S Pb S Pb S Pb S Pb S Pb S Pb S", "substrate_atoms": 64, "positions_from_the_learned_potential_A": [[1.19, 4.85, 7.03], [3.54, 2.43, 7.6], [1.18, 0.0, 10.24], [3.53, 2.42, 10.81], [1.18, 2.43, 13.33], [3.53, 4.85, 13.92], [1.18, 2.43, 16.54], [3.53, 0.0, 17.13], [1.18, 4.85, 19.64], [3.53, 2.43, 20.23], [1.18, 0.0, 22.85], [3.53, 2.43, 23.44], [1.19, 2.44, 25.96], [3.56, 4.89, 26.56], [1.21, 2.53, 29.23], [3.41, 0.12, 29.75], [1.19, 9.7, 7.03], [3.54, 7.28, 7.6], [1.18, 4.85, 10.24], [3.53, 7.27, 10.81], [1.18, 7.28, 13.33], [3.53, 9.7, 13.92], [1.18, 7.28, 16.54], [3.53, 4.85, 17.13], [1.18, 9.7, 19.64], [3.53, 7.28, 20.23], [1.18, 4.85, 22.85], [3.53, 7.28, 23.44], [1.18, 7.26, 25.92], [3.46, 9.67, 26.53], [1.16, 7.2, 29.28], [3.66, 5.01, 29.82], [5.9, 4.85, 7.03], [8.25, 2.43, 7.6], [5.89, 0.0, 10.24], [8.24, 2.42, 10.81], [5.89, 2.43, 13.33], [8.24, 4.85, 13.92], [5.89, 2.43, 16.54], [8.24, 0.0, 17.13], [5.89, 4.85, 19.64], [8.24, 2.43, 20.23], [5.89, 0.0, 22.85], [8.24, 2.43, 23.44], [5.88, 2.42, 25.94], [8.21, 4.85, 26.53], [5.86, 2.34, 29.07], [8.19, 9.67, 29.72], [5.9, 9.7, 7.03], [8.25, 7.28, 7.6], [5.89, 4.85, 10.24], [8.24, 7.27, 10.81], [5.89, 7.28, 13.33], [8.24, 9.7, 13.92], [5.89, 7.28, 16.54], [8.24, 4.85, 17.13], [5.89, 9.7, 19.64], [8.24, 7.28, 20.23], [5.89, 4.85, 22.85], [8.24, 7.28, 23.44], [5.89, 7.27, 25.96], [8.29, 9.7, 26.5], [5.91, 7.37, 29.22], [8.29, 4.76, 29.78], [5.79, 2.54, 53.45], [6.76, 5.43, 53.43], [6.74, 5.45, 50.67], [5.8, 2.53, 50.7], [5.8, 2.54, 47.56], [6.74, 5.45, 47.56], [6.74, 5.45, 44.6], [5.8, 2.54, 44.6], [5.8, 2.54, 41.63], [6.74, 5.45, 41.63], [6.74, 5.45, 38.67], [5.8, 2.54, 38.67], [5.8, 2.55, 35.58], [6.75, 5.47, 35.54], [6.68, 5.35, 32.76], [5.81, 2.68, 32.84], [7.68, 8.37, 53.45], [8.64, 1.55, 53.43], [8.63, 1.56, 50.67], [7.69, 8.35, 50.7], [7.68, 8.36, 47.56], [8.62, 1.57, 47.56], [8.62, 1.57, 44.6], [7.68, 8.36, 44.6], [7.68, 8.36, 41.63], [8.62, 1.57, 41.63], [8.62, 1.57, 38.67], [7.68, 8.36, 38.67], [7.69, 8.37, 35.61], [8.63, 1.58, 35.54], [8.63, 1.53, 32.76], [7.72, 8.47, 32.82], [2.02, 0.6, 53.45], [2.99, 3.49, 53.43], [2.97, 3.51, 50.67], [2.04, 0.59, 50.7], [2.03, 0.6, 47.56], [2.97, 3.51, 47.56], [2.97, 3.51, 44.6], [2.03, 0.6, 44.6], [2.03, 0.6, 41.63], [2.97, 3.51, 41.63], [2.97, 3.51, 38.67], [2.03, 0.6, 38.67], [2.03, 0.59, 35.6], [2.97, 3.51, 35.54], [2.93, 3.31, 32.75], [2.0, 0.67, 32.8], [3.91, 6.43, 53.45], [4.87, 9.31, 53.43], [4.86, 9.33, 50.67], [3.92, 6.41, 50.7], [3.91, 6.42, 47.56], [4.85, 9.33, 47.56], [4.85, 9.33, 44.6], [3.91, 6.42, 44.6], [3.91, 6.42, 41.63], [4.85, 9.33, 41.63], [4.85, 9.33, 38.67], [3.91, 6.42, 38.67], [3.91, 6.42, 35.61], [4.86, 9.33, 35.54], [4.94, 9.17, 32.76], [3.94, 6.55, 32.8], [0.14, 4.49, 53.45], [1.1, 7.37, 53.43], [1.09, 7.39, 50.67], [0.15, 4.47, 50.7], [0.14, 4.48, 47.56], [1.09, 7.39, 47.56], [1.09, 7.39, 44.6], [0.14, 4.48, 44.6], [0.14, 4.48, 41.63], [1.09, 7.39, 41.63], [1.09, 7.39, 38.67], [0.14, 4.48, 38.67], [0.15, 4.49, 35.6], [1.1, 7.4, 35.6], [1.08, 7.29, 32.77], [0.18, 4.57, 32.81]], "relaxed_positions_A": [[1.19, 4.85, 7.03], [3.54, 2.43, 7.6], [1.18, 0.0, 10.24], [3.53, 2.42, 10.81], [1.18, 2.43, 13.33], [3.53, 4.85, 13.92], [1.18, 2.43, 16.54], [3.53, 0.0, 17.13], [1.18, 4.85, 19.64], [3.53, 2.43, 20.23], [1.18, 0.0, 22.85], [3.53, 2.43, 23.44], [1.18, 2.45, 25.96], [3.56, 4.89, 26.56], [1.2, 2.52, 29.22], [3.39, 0.12, 29.73], [1.19, 9.7, 7.03], [3.54, 7.28, 7.6], [1.18, 4.85, 10.24], [3.53, 7.27, 10.81], [1.18, 7.28, 13.33], [3.53, 9.7, 13.92], [1.18, 7.28, 16.54], [3.53, 4.85, 17.13], [1.18, 9.7, 19.64], [3.53, 7.28, 20.23], [1.18, 4.85, 22.85], [3.53, 7.28, 23.44], [1.18, 7.25, 25.92], [3.47, 9.68, 26.52], [1.16, 7.2, 29.26], [3.69, 5.02, 29.81], [5.9, 4.85, 7.03], [8.25, 2.43, 7.6], [5.89, 0.0, 10.24], [8.24, 2.42, 10.81], [5.89, 2.43, 13.33], [8.24, 4.85, 13.92], [5.89, 2.43, 16.54], [8.24, 0.0, 17.13], [5.89, 4.85, 19.64], [8.24, 2.43, 20.23], [5.89, 0.0, 22.85], [8.24, 2.43, 23.44], [5.88, 2.42, 25.94], [8.23, 4.85, 26.53], [5.86, 2.34, 29.06], [8.19, 9.64, 29.7], [5.9, 9.7, 7.03], [8.25, 7.28, 7.6], [5.89, 4.85, 10.24], [8.24, 7.27, 10.81], [5.89, 7.28, 13.33], [8.24, 9.7, 13.92], [5.89, 7.28, 16.54], [8.24, 4.85, 17.13], [5.89, 9.7, 19.64], [8.24, 7.28, 20.23], [5.89, 4.85, 22.85], [8.24, 7.28, 23.44], [5.89, 7.28, 25.96], [8.29, 9.7, 26.5], [5.91, 7.37, 29.2], [8.3, 4.73, 29.77], [5.8, 2.56, 53.44], [6.76, 5.45, 53.41], [6.75, 5.46, 50.66], [5.81, 2.55, 50.69], [5.8, 2.56, 47.54], [6.74, 5.47, 47.54], [6.74, 5.47, 44.58], [5.8, 2.56, 44.58], [5.8, 2.56, 41.62], [6.74, 5.47, 41.62], [6.74, 5.47, 38.66], [5.8, 2.56, 38.66], [5.79, 2.53, 35.59], [6.75, 5.49, 35.57], [6.69, 5.34, 32.78], [5.8, 2.66, 32.83], [7.68, 8.38, 53.44], [8.65, 1.57, 53.41], [8.63, 1.58, 50.66], [7.7, 8.37, 50.69], [7.69, 8.38, 47.54], [8.63, 1.59, 47.54], [8.63, 1.59, 44.58], [7.69, 8.38, 44.58], [7.69, 8.38, 41.62], [8.63, 1.59, 41.62], [8.63, 1.59, 38.66], [7.69, 8.38, 38.66], [7.69, 8.36, 35.61], [8.63, 1.6, 35.55], [8.64, 1.51, 32.76], [7.71, 8.46, 32.8], [2.03, 0.62, 53.44], [3.0, 3.51, 53.41], [2.98, 3.52, 50.66], [2.04, 0.61, 50.69], [2.03, 0.62, 47.54], [2.98, 3.53, 47.54], [2.98, 3.53, 44.58], [2.03, 0.62, 44.58], [2.03, 0.62, 41.62], [2.98, 3.53, 41.62], [2.98, 3.53, 38.66], [2.03, 0.62, 38.66], [2.03, 0.57, 35.61], [2.97, 3.54, 35.56], [2.93, 3.33, 32.76], [2.01, 0.66, 32.8], [3.91, 6.44, 53.44], [4.88, 9.33, 53.41], [4.86, 9.35, 50.66], [3.93, 6.43, 50.69], [3.92, 6.44, 47.54], [4.86, 9.35, 47.54], [4.86, 9.35, 44.58], [3.92, 6.44, 44.58], [3.92, 6.44, 41.62], [4.86, 9.35, 41.62], [4.86, 9.35, 38.66], [3.92, 6.44, 38.66], [3.91, 6.4, 35.61], [4.86, 9.35, 35.55], [4.92, 9.18, 32.76], [3.93, 6.55, 32.79], [0.14, 4.5, 53.44], [1.11, 7.39, 53.41], [1.1, 7.4, 50.66], [0.16, 4.49, 50.69], [0.15, 4.5, 47.54], [1.09, 7.41, 47.54], [1.09, 7.41, 44.58], [0.15, 4.5, 44.58], [0.15, 4.5, 41.62], [1.09, 7.41, 41.62], [1.09, 7.41, 38.66], [0.15, 4.5, 38.66], [0.14, 4.47, 35.6], [1.1, 7.42, 35.61], [1.08, 7.29, 32.78], [0.18, 4.58, 32.79]], "largest_force_eV_per_A": 0.013}, "notes_on_the_results": {"warnings": ["Spin–orbit coupling may close or invert PbS's gap, so its edges may be out by a few tenths of an eV.", "The comparison with measurements had no search of the whole zone, and took every spin–orbit shift from r²SCAN, so it doesn't test how the edges of InI and PbS are found here."]}, "run_times": ["structure search with the learned potential PET-MAD and D3 (144 atoms): 146 s on 16 vCPUs (Intel Xeon).", "r²SCAN+rVV10 potentials and edges of a bulk crystal in our DFT code, 2 runs (2 to 4 atoms): 4 to 5 s each on 16 vCPUs (AMD EPYC).", "HSE06 band edges of a bulk crystal in our DFT code, 2 runs (2 to 4 atoms): 8 s each on 16 vCPUs (AMD EPYC).", "r²SCAN+rVV10 relaxation of a slab in our DFT code, 3 runs (64 to 144 atoms): 56 to 410 s each on 16 vCPUs (Intel Xeon).", "r²SCAN+rVV10 single point of a slab in our DFT code, 3 runs (64 to 144 atoms): 41 to 215 s each on 16 vCPUs (Intel Xeon).", "HSE06 band edges of InI, at listed points and over the zone, in our DFT code (4 atoms): 10 s on 16 vCPUs (AMD EPYC).", "HSE06 band edges of PbS, at listed points and over the zone, in our DFT code (2 atoms): 9 s on 16 vCPUs (AMD EPYC).", "HSE06 band edges of PbS over the zone, without and with spin–orbit coupling, each started from r²SCAN, in our DFT code (2 atoms): 54 s on 16 vCPUs (Intel Xeon)."]}